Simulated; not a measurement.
{"property": "ideal shear strength", "host": "NbN", "host_structure": "rock-salt", "load": "shear on (1 1 1) along [-1 -1 2]", "series": ["Ideal strengths of rock-salt NbN", "The ideal strength of rock-salt crystals in shear on (1 1 1) along [-1 -1 2]"], "definition": "The crystal's (1 1 1) planes, whose normal is z, are sheared evenly towards [-1 -1 2], which is x, with its atoms and the other five stresses relaxed. The ideal strength is the first peak of the true stress against the engineering strain, along a path that keeps the cell's periodicity and the symmetry that the load leaves. It is an upper bound for a crystal with no defects, and real ones usually fail far below it.", "method": "r²SCAN, PBEsol and RPBE each relaxed the crystal and followed its own path, in VASP 6.6.1 (a patched build), in a cell of 2 atoms with 6,859 k-points and Methfessel–Paxton smearing of 0.2 eV. All values are from plane waves to 600 eV and the PAW datasets Nb_sv_GW and N_GW_new. Stresses were corrected for the basis's Pulay stress. An optimiser of ours relaxed whatever the load's symmetry leaves free, until what was left should change the stress by about 1% or 0.02 GPa, though a point, even the peak, can be some 6% high where the crystal is about to give way. The highest point was then nudged, within that symmetry, and relaxed again more tightly. A fall of under 2% or 0.12 GPa isn't counted as a peak. The peak is the highest calculated point, so its strain can be off by half a step, and its stress can be about 2% low. The runs had no spin, and at the highest stress a start from parallel moments found no lower state. There is no spin–orbit coupling, zero-point motion or temperature.", "known_errors": "On the cases calculated so far, the main method missed its check against published measurements, most of them taken from abstracts or at second hand: a crystal's lowest limit in shear differed from the stress at an indenter's first pop-in by 38% (1.9 GPa) at the median of 22 crystals, and was the higher in 12, and the order was right in 83% of the pairs whose measurements differ by over 30%. In a sample of cases, a finer k-mesh with less smearing moved most peaks by under 1%, but several metals' by up to 7%. Where a curve pauses, the mesh can also decide whether that pause counts as the first peak, and so change the value severalfold. Single points in a second code, our DFT code, on the same structures gave most peak stresses within 2%, and all over 1 GPa within 6%. A metal's first slope is less certain than its peak. ", "doubts": ["Some of these results are doubtful; see the notes after them."], "peak_stress_GPa": {"r2SCAN": 25.2, "PBEsol": 27.1, "RPBE": 21.4}, "agreement": "The methods span 5.7 GPa, or 23% of their mean size.", "strain_at_the_peak_percent": {"r2SCAN": 29.9, "PBEsol": 30.2, "RPBE": 28.0}, "how_the_path_ends": {"r2SCAN, PBEsol and RPBE": "The stress passes through a smooth peak."}, "earlier_instability": "Whether a distortion that the path forbids sets in earlier wasn't tested.", "peak_stress_over_modulus_under_this_load_r2SCAN": 0.189, "unstrained_crystal": {"space_group": "Fm-3m (225)", "conventional_cell_to_which_the_indices_refer": {"r2SCAN": {"a_ang": 4.411}, "PBEsol": {"a_ang": 4.381}, "RPBE": {"a_ang": 4.442}}, "modulus_under_this_load_from_the_elastic_constants_r2SCAN_GPa": 133, "the_same_from_a_parabola_through_the_path's_first_three_points_r2SCAN_GPa": 128, "structure_r2SCAN": {"cell_ang": [[0.9, -1.56, 2.547], [0.9, 1.56, 2.547], [-1.801, 0.0, 2.547]], "atoms_ang": ["Nb 0.000 0.000 0.000", "N 0.000 0.000 3.820"]}}, "path_r2SCAN": {"columns": ["strain_percent", "stress_GPa", "energy_meV_per_atom", "volume_change_percent", "strain_along_z_percent", "the_Nb–N_bond_that_stretches_most_ang"], "rows": ["0.0 | 0.0 | 0.0 | 0.0 | 0.0 | 2.206", "1.4 | 1.9 | 0.9 | 0.0 | 0.0 | 2.213", "3.5 | 5.16 | 5.8 | 0.0 | 0.2 | 2.225", "7.0 | 10.9 | 24.9 | 0.2 | 0.8 | 2.251", "10.5 | 15.9 | 56.9 | 0.5 | 1.7 | 2.281", "14.0 | 19.0 | 98.9 | 0.9 | 3.5 | 2.316", "17.5 | 20.4 | 146.0 | 1.4 | 6.2 | 2.356", "21.0 | 21.9 | 196.1 | 1.8 | 8.9 | 2.392", "24.5 | 23.8 | 248.2 | 2.2 | 10.4 | 2.429", "28.0 | 25.0 | 302.2 | 2.9 | 11.7 | 2.471", "29.9 | 25.2 | 331.2 | 3.4 | 12.3 | 2.498", "31.5 | 25.1 | 354.3 | 3.8 | 12.7 | 2.521", "33.2 | 24.5 | 378.5 | 4.5 | 13.1 | 2.549", "35.0 | 23.3 | 400.9 | 5.2 | 13.4 | 2.58"]}, "path_PBEsol_strain_percent_and_stress_GPa": "0.0 0.0; 1.4 2.03; 3.5 5.46; 7.0 11.5; 10.5 16.7; 14.0 20.3; 17.5 22.2; 21.0 23.7; 24.5 25.5; 28.0 26.8; 30.2 27.1; 31.5 27.1; 33.2 26.5; 35.0 24.6", "path_RPBE_strain_percent_and_stress_GPa": "0.0 0.0; 1.4 1.79; 3.5 4.8; 7.0 10.0; 10.5 14.5; 14.0 17.3; 17.5 18.7; 21.0 19.9; 24.5 21.2; 28.0 21.4; 31.5 20.9", "at_the_highest_stress_r2SCAN": {"space_group": "C2/m (12)", "stresses_xx_yy_zz_yz_xz_xy_GPa_tension_positive": [0.0, -0.02, 0.0, 0.0, 25.2, 0.0], "bonds_in_the_cell_with_their_lengths_unstrained_and_here_ang": ["2 Nb–N: 2.21 to 2.50", "4 Nb–N: 2.21 to 2.16"], "structure": {"cell_ang": [[1.596, -1.551, 2.859], [1.596, 1.551, 2.859], [-0.905, 0.0, 2.859]], "atoms_ang": ["Nb 0.000 0.000 0.000", "N 1.144 0.000 4.289"]}}, "notes_on_the_results": {"doubts": ["In r²SCAN this structure is unstable, or nearly so, even with no load: its lowest phonon is 10.63i THz at q = (1, 0, 0), and its stiffness's least eigenvalue 65 GPa. So the values are those of a crystal that may distort only as far as its cell and symmetry allow."]}, "run_times": ["r²SCAN relaxation of the crystal, in VASP (2 atoms): 236 s on 16 vCPUs (AMD EPYC).", "r²SCAN relaxations along the path, in VASP, 3 runs (2 atoms): 853 to 1,630 s each on 16 vCPUs (AMD EPYC, Intel Xeon).", "r²SCAN single point at the peak, and a trial of moments, in VASP (2 atoms): 508 s on 16 vCPUs (Intel Xeon).", "r²SCAN phonons and stiffness of the unstrained crystal, in VASP (32 atoms): 1,717 s on 32 vCPUs (AMD EPYC).", "PBEsol relaxation of the crystal, in VASP (2 atoms): 28 s on 16 vCPUs (Intel Xeon).", "PBEsol relaxations along the path, in VASP (2 atoms): 1,181 s on 16 vCPUs (AMD EPYC).", "RPBE relaxation of the crystal, in VASP (2 atoms): 28 s on 16 vCPUs (AMD EPYC).", "RPBE relaxations along the path, in VASP (2 atoms): 973 s on 16 vCPUs (AMD EPYC)."]}